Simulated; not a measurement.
{"subject": "Segregation of Nb to the Σ11 (332)[1-10] symmetric tilt boundary of Mo (bcc)", "series": ["Guests at the Σ11 (332)[1-10] symmetric tilt boundary of Mo (bcc), in which the guest changes", "Nb at the grain boundaries of Mo (bcc), in which the boundary changes", "Nb at the Σ11 (332)[1-10] symmetric tilt boundary of bcc metals, in which the host changes"], "method": "Plane-wave PAW r²SCAN, at a cutoff of 450 eV, with no spin–orbit coupling, zero-point energy or entropy. The periodic cell has 152 sites and one guest for every 0.93 nm² of the boundary, 10.3 Å from its images. Its size is fixed, and its second boundary, whose atoms are held, is 13.0 Å away. The learned potential PET-MAD proposed forms at the boundary from 21 starts. r²SCAN relaxed 6 of those forms, mostly the likeliest to be lowest. The perfect crystal, in a cell of 128 sites, was searched likewise. The starts had the guest both on sites and in holes, and an atom that it replaces goes to the perfect crystal. A guest beside a vacancy wasn't tried, and a large one may lie lower there. Relaxations ran to 0.015 eV/Å, looser than the program's default, on 4 k-points with a Gaussian smearing of 0.25 eV. Each energy is a single point on 24 k-points, at a smearing of 0.15 eV, with a search for lower electronic states, extrapolated to no smearing. In those the program solves a few k-points and interpolates to the rest, which isn't its default, and the search's trials take a coarser mesh. The other cells' meshes are about as dense. The other methods are such single points on r²SCAN's lowest structures, scaled to their own volume of Mo: PBEsol (300 eV, lengths × 0.9932) and RPBE (300 eV, lengths × 1.008). Neighbours are an element's atoms up to 1.25 times as far as its nearest. A segregation energy is a form's energy less that of the guest's lowest form in the perfect crystal, so a negative one means that the boundary binds it. Whether the guest would dissolve or precipitate isn't tested.", "known_errors": "In our tests on 14 cases in metals, twice the area moved the lowest segregation energy by 0.04 eV on average (6% of the mean size, and at most 0.20 eV), and the change in the work of separation by 0.05 eV on average (5% of the mean size, and at most 0.39 eV). Harder searches on other potentials found a form over 0.05 eV lower, in the bulk or at the boundary, in none of 40 random cases, and on the faces in 1 of 40.", "lab_check": "This sort missed its lab check, of segregation energies in metals. Differences between guests' enthalpies in one metal were off by 0.43 eV, or 139% of their measured size. The median of three of our higher-energy boundaries stood for a polycrystal. Ours is the lowest site's energy at 0 K, while a measurement is made hot, and averages over many sites.", "clean_boundary": {"method": "r²SCAN", "crystal": "bcc", "sigma": 11, "disorientation_deg": 50.48, "energy_J_m2": 1.934, "excess_volume_A": 0.22, "work_of_separation_J_m2": 4.58, "roomiest_hole_radius_A": 2.0, "roomiest_hole_radius_in_the_bulk_A": 1.76, "repeat_in_coincidence_cells": 1, "found_by": "A search of 5,443 trials on interatomic potentials, ranked by the learned PET-MAD, varied the grains' slide, the boundary's number of atoms and its repeat, at the crystal's composition. r²SCAN relaxed the lowest candidates, and this is the lowest of those that ended soundly, or the simplest that ties with it. Another form lies within 3% of its energy."}, "in_the_perfect_crystal": [{"form": "in place of Mo", "r²SCAN": {"site_without_the_guest": {"neighbours": "14 Mo at a mean 2.91 Å", "Voronoi_volume_A3": 15.6}, "guest_to_neighbours_A": {"Mo": [2.75, 2.75, 2.75, 2.75, 2.75, 2.75, 2.75, 2.75, 3.16, 3.16, 3.16, 3.16, 3.16, 3.16]}, "guest_Voronoi_volume_A3": 15.9, "largest_move_of_the_host_A": 0.02, "guest_Bader_charge_e": 0.69}}], "at_the_boundary": [{"form": "in place of Mo, 1.0 Å from the plane (the roomiest site)", "such_places_per_nm2": 8.59, "r²SCAN": {"site_without_the_guest": {"neighbours": "13 Mo at a mean 2.99 Å", "Voronoi_volume_A3": 17.8}, "guest_to_neighbours_A": {"Mo": [2.7, 2.71, 2.89, 2.92, 2.92, 2.93, 2.93, 3.08, 3.09, 3.23, 3.24, 3.35, 3.38]}, "guest_Voronoi_volume_A3": 18.4, "largest_move_of_the_host_A": 0.09, "guest_Bader_charge_e": 0.75, "segregation_energy_eV": -0.22}}, {"form": "in place of Mo, 3.8 Å from the plane", "such_places_per_nm2": 8.59, "r²SCAN": {"site_without_the_guest": {"neighbours": "14 Mo at a mean 2.91 Å", "Voronoi_volume_A3": 15.8}, "guest_to_neighbours_A": {"Mo": [2.73, 2.73, 2.74, 2.76, 2.76, 2.76, 2.78, 2.91, 3.09, 3.09, 3.16, 3.17, 3.17, 3.18]}, "guest_Voronoi_volume_A3": 16.1, "largest_move_of_the_host_A": 0.05, "guest_Bader_charge_e": 0.69, "segregation_energy_eV": 0.04}}, {"form": "in place of Mo, 3.1 Å from the plane (the tightest site)", "such_places_per_nm2": 8.59, "r²SCAN": {"site_without_the_guest": {"neighbours": "12 Mo at a mean 2.85 Å", "Voronoi_volume_A3": 15.3}, "guest_to_neighbours_A": {"Mo": [2.58, 2.7, 2.73, 2.74, 2.74, 2.76, 2.76, 2.76, 3.15, 3.15, 3.15, 3.15]}, "guest_Voronoi_volume_A3": 15.6, "largest_move_of_the_host_A": 0.04, "guest_Bader_charge_e": 0.68, "segregation_energy_eV": 0.1}}, {"form": "in place of Mo, 2.5 Å from the plane", "such_places_per_nm2": 8.59, "r²SCAN": {"site_without_the_guest": {"neighbours": "13 Mo at a mean 2.91 Å", "Voronoi_volume_A3": 16.5}, "guest_to_neighbours_A": {"Mo": [2.73, 2.73, 2.75, 2.81, 2.82, 2.89, 2.98, 2.98, 3.01, 3.23, 3.23, 3.27, 3.38, 3.4]}, "guest_Voronoi_volume_A3": 17.8, "largest_move_of_the_host_A": 0.5, "guest_Bader_charge_e": 0.73, "segregation_energy_eV": 0.12}}, {"form": "in place of Mo, 1.9 Å from the plane", "such_places_per_nm2": 8.59, "r²SCAN": {"site_without_the_guest": {"neighbours": "12 Mo at a mean 2.83 Å", "Voronoi_volume_A3": 15.5}, "guest_to_neighbours_A": {"Mo": [2.56, 2.67, 2.71, 2.72, 2.74, 2.74, 2.82, 2.82, 3.12, 3.12, 3.12, 3.15]}, "guest_Voronoi_volume_A3": 15.9, "largest_move_of_the_host_A": 0.07, "guest_Bader_charge_e": 0.58, "segregation_energy_eV": 0.25}}, {"form": "in place of Mo, 0.7 Å from the plane", "such_places_per_nm2": 8.59, "r²SCAN": {"site_without_the_guest": {"neighbours": "12 Mo at a mean 2.84 Å", "Voronoi_volume_A3": 15.6}, "guest_to_neighbours_A": {"Mo": [2.56, 2.6, 2.68, 2.72, 2.72, 2.89, 2.94, 3.01, 3.02, 3.05, 3.05, 3.13]}, "guest_Voronoi_volume_A3": 16.2, "largest_move_of_the_host_A": 0.09, "guest_Bader_charge_e": 0.51, "segregation_energy_eV": 0.51}}], "lowest_form": {"segregation_energy_eV": {"r²SCAN": -0.22, "PBEsol": -0.19, "RPBE": -0.18}, "agreement": "The methods agree on the sign. In r²SCAN, PBEsol and RPBE the boundary binds the guest. They span 0.04 eV, or 18% of the largest."}, "cohesion": {"method": "The cell is parted at the weakest cut that was found for the clean boundary (others may be as weak) by 13 Å of vacuum, with a dipole correction, and relaxed. The change in the work of separation is the guest's energy on the faces less that in its lowest form at the boundary (Rice and Wang's measure), so a positive one strengthens it and a negative one embrittles it. This is ideal brittle parting, with no plasticity, and it matters only as far as the guest gathers there. r²SCAN relaxed 3 of the potential's forms on the faces. Some places that would also draw an added Mo atom out of the perfect crystal aren't counted for an added guest.", "lab_check": "This sort passed its lab check, of the sign of a guest's effect on cohesion in metals. Most of those measurements are loose, and the size of the change is unchecked.", "with_the_guest_in_its_lowest_form_on_or_just_under_either_face": {"form": "in place of Mo, in the outermost plane of a face", "r²SCAN": {"site_without_the_guest": {"neighbours": "7 Mo at a mean 2.78 Å"}, "guest_to_neighbours_A": {"Mo": [2.57, 2.69, 2.72, 2.72, 3.02, 3.03, 3.11]}, "largest_move_of_the_host_A": 0.03, "guest_Bader_charge_e": 0.42, "change_in_work_function_eV": -0.1, "segregation_energy_eV": -0.19}, "change_in_work_of_separation_eV_per_guest": {"r²SCAN": 0.03, "PBEsol": -0.02, "RPBE": 0.04}, "at_this_coverage": {"r²SCAN": {"J_m2": 0.01, "percent_of_the_clean_work": 0.1}}, "agreement": "In r²SCAN, PBEsol and RPBE the value is within 0.05 eV of zero."}, "with_the_guest_left_where_that_cut_finds_it": {"form": "in place of Mo, 0.4 Å beneath the outermost plane of a face, though open to the vacuum", "r²SCAN": {"site_without_the_guest": {"neighbours": "9 Mo at a mean 2.80 Å"}, "guest_to_neighbours_A": {"Mo": [2.68, 2.73, 2.74, 2.74, 2.76, 2.76, 3.09, 3.12, 3.12]}, "largest_move_of_the_host_A": 0.09, "guest_Bader_charge_e": 0.43, "change_in_work_function_eV": -0.03, "segregation_energy_eV": -0.08}, "change_in_work_of_separation_eV_per_guest": {"r²SCAN": 0.14, "PBEsol": 0.1, "RPBE": 0.14}, "at_this_coverage": {"r²SCAN": {"J_m2": 0.02, "percent_of_the_clean_work": 0.5}}, "agreement": "The methods agree on the sign. In r²SCAN, PBEsol and RPBE it raises the work of this parting, which isn't the easiest. They span 0.04 eV, or 29% of the largest."}}, "structure": {"about": "The lowest form at the boundary, relaxed in r²SCAN, in Å, from the guest outwards. The boundary is normal to z.", "cell": [[8.912, 5.225, 0.0], [-8.912, 5.225, 0.0], [0.0, 0.0, 25.967]], "atoms": "Nb 0.00 0.00 0.00; Mo 2.31 -1.41 0.09; Mo -2.31 -1.41 0.09; Mo 0.00 -2.35 -1.69; Mo -2.25 1.47 -1.14; Mo 2.25 1.47 -1.14; Mo 2.24 1.28 1.39; Mo -2.25 1.28 1.39; Mo 0.00 0.54 -3.03; Mo 0.00 -2.55 1.74; Mo 0.00 2.71 1.76; Mo 0.00 0.34 3.22; Mo 0.00 2.89 -1.70; Mo -2.21 -0.88 -2.40; Mo 2.22 -0.88 -2.40; Mo 2.20 -1.08 2.60; Mo -2.21 -1.08 2.60; Mo 2.23 3.85 0.10; Mo -2.22 3.85 0.10; Mo -4.47 0.04 -0.22; Mo 4.47 0.04 -0.22; Mo -2.23 -3.76 -1.14; Mo 2.23 -3.76 -1.14; Mo 0.00 -1.83 -4.39; Mo -2.22 1.97 -3.75; Mo 2.23 1.97 -3.75; Mo 2.23 1.78 3.90; Mo -2.23 1.78 3.90; Mo -0.01 -2.04 4.54; Mo 0.00 -5.20 -0.19; Mo -4.47 -2.33 -1.72; Mo 4.47 -2.33 -1.72; Mo 4.46 -2.55 1.74; Mo -4.46 0.53 -3.05; Mo -4.46 -2.55 1.74; Mo 4.46 0.53 -3.05; Mo -2.23 -3.26 -3.75; Mo 2.23 -3.26 -3.75; Mo 4.45 0.33 3.21; Mo -4.46 0.33 3.20; Mo -0.01 3.19 4.54; Mo 0.00 3.39 -4.39; Mo 2.23 -0.40 -5.07; Mo -2.23 -0.40 -5.07; Mo 0.00 -4.69 -3.04; Mo 2.23 -3.45 3.90; Mo -2.23 -3.45 3.90; Mo 2.22 -0.61 5.24; Mo -2.23 -0.61 5.24; Mo 0.00 1.02 -5.74; Mo 0.00 -4.89 3.21; Mo -0.01 0.81 5.89; Mo 4.46 -1.84 -4.39; Mo -4.46 -1.84 -4.39; Mo 4.45 -2.04 4.54; Mo -4.46 -2.04 4.54; Mo 6.69 1.26 1.40; Mo -6.69 1.26 1.40; Mo 0.00 -4.20 -5.74; Mo -6.69 -0.88 -2.40; Mo 6.69 -0.88 -2.40; Mo 0.00 -1.34 -7.09; Mo 2.23 2.45 -6.42; Mo -2.23 2.45 -6.42; Mo 6.68 -1.09 2.62; Mo -6.69 -1.09 2.62; Mo 2.22 2.24 6.57; Mo -2.23 2.24 6.57; Mo 2.23 -2.77 -6.42; Mo -2.23 -2.77 -6.42; Mo 4.45 1.02 -5.75; Mo -4.46 1.02 -5.75; Mo 0.00 -4.41 5.90; Mo 0.00 -1.56 7.24; Mo 4.45 0.81 5.89; Mo -4.46 0.81 5.89; Mo 2.22 -2.99 6.57; Mo -2.23 -2.99 6.57; Mo 2.22 0.08 -7.74; Mo -2.23 0.08 -7.74; Mo 0.00 3.88 -7.10; Mo 0.00 3.66 7.24; Mo 2.22 -0.14 7.91; Mo -2.23 -0.14 7.91; Mo -6.69 -0.40 -5.07; Mo 6.69 -0.40 -5.07; Mo 4.45 -1.34 -7.09; Mo -4.46 -1.34 -7.10; Mo 6.68 -0.61 5.24; Mo -6.69 -0.61 5.24; Mo 0.00 1.52 -8.45; Mo 4.45 -1.56 7.24; Mo -4.46 -1.56 7.24; Mo 0.00 1.29 8.59; Mo 0.00 -3.71 -8.45; Mo 0.00 -3.94 8.59; Mo 2.22 -2.30 -9.09; Mo -2.23 -2.30 -9.09; Mo 4.45 1.52 -8.45; Mo -4.46 1.52 -8.45; Mo 4.45 1.29 8.59; Mo -4.46 1.29 8.59; Mo 2.22 2.93 -9.09; Mo -2.23 2.93 -9.09; Mo -0.01 -0.86 -9.78; Mo 2.22 -2.51 9.24; Mo -2.23 -2.52 9.24; Mo 2.22 2.71 9.24; Mo -2.23 2.71 9.24; Mo 0.00 -1.09 9.95; Mo 6.68 0.08 -7.74; Mo -6.69 0.08 -7.74; Mo 6.68 -0.14 7.92; Mo -6.69 -0.14 7.92; Mo 2.22 0.58 -10.37; Mo -2.23 0.58 -10.37; Mo 0.00 4.37 -9.78; Mo 0.00 4.14 9.95; Mo 4.45 -0.85 -9.78; Mo -4.46 -0.85 -9.78; Mo 2.22 0.32 10.59; Mo -2.23 0.32 10.58; Mo 4.45 -1.09 9.95; Mo -4.46 -1.09 9.95; Mo -0.01 1.77 11.28; Mo 0.00 2.03 -11.27; Mo 0.00 -3.20 -11.27; Mo -0.01 -3.46 11.28; Mo 2.22 -1.78 -11.58; Mo -2.23 -1.78 -11.58; Mo 2.22 -2.03 11.86; Mo -2.23 -2.03 11.86; Mo 4.45 1.77 11.28; Mo -4.46 1.77 11.28; Mo 2.22 3.44 -11.58; Mo -2.23 3.44 -11.58; Mo 4.45 2.03 -11.27; Mo -4.46 2.03 -11.27; Mo 6.68 0.58 -10.37; Mo -6.69 0.58 -10.37; Mo 2.22 3.19 11.86; Mo -2.23 3.19 11.86; Mo 6.68 0.32 10.58; Mo -6.69 0.32 10.58; Mo 0.00 -0.58 12.77; Mo 2.22 0.83 -12.89; Mo -2.23 0.83 -12.89; Mo 4.45 -0.58 12.77; Mo -4.46 -0.58 12.77; Mo 0.00 4.64 12.77; Mo 6.68 0.83 -12.89; Mo -6.69 0.83 -12.89"}, "run_times": ["relaxations with the learned potential PET-MAD, which propose the guest's sites, 3 runs (128 to 152 atoms): 119 to 217 s each on 16 vCPUs (AMD EPYC).", "r²SCAN relaxation, 13 runs (128 to 152 atoms): 177 to 1,748 s each on 8 vCPUs (AMD EPYC, Intel Xeon).", "r²SCAN single point, with a search for lower electronic states, in the DFT code, 11 runs (128 to 152 atoms): 340 to 3,057 s each on 16 vCPUs (AMD EPYC, Intel Xeon).", "PBEsol stresses of the perfect crystal, for its lattice, in the DFT code (1 atoms): 5 s on 16 vCPUs (AMD EPYC).", "PBEsol single point, with a search for lower electronic states, in the DFT code, 3 runs (128 to 152 atoms): 20 to 30 s each on one H200.", "PBEsol single point, with a search for lower electronic states, in the DFT code, 4 runs (128 to 152 atoms): 144 to 1,058 s each on 16 vCPUs (AMD EPYC, Intel Xeon).", "RPBE stresses of the perfect crystal, for its lattice, in the DFT code (1 atoms): 4 s on 16 vCPUs (AMD EPYC).", "RPBE single point, with a search for lower electronic states, in the DFT code, 3 runs (128 to 152 atoms): 21 to 28 s each on one H200.", "RPBE single point, with a search for lower electronic states, in the DFT code, 4 runs (128 to 152 atoms): 100 to 1,069 s each on 16 vCPUs (AMD EPYC, Intel Xeon).", "r²SCAN relaxation (152 atoms): 21 s on one H200.", "r²SCAN relaxation, 4 runs (152 atoms): 340 to 502 s each on 16 vCPUs (AMD EPYC, Intel Xeon).", "r²SCAN single point, with a search for lower electronic states, in the DFT code (152 atoms): 59 s on one H200."]}